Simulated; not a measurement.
{"film": "amorphous In–Ga–Sn–Zn oxide (In:Ga:Sn:Zn = 2:1:1:2)", "defect": "one H in an oxygen vacancy", "series": "Single H atoms in oxygen vacancies in amorphous In–Ga–Sn–Zn oxide (In:Ga:Sn:Zn = 2:1:1:2), from site to site", "method": "Plane-wave PAW DFT in our DFT code, at the one k-point (¼, ¼, ¼) and at the film's own fixed lattice. r²SCAN found the structures, with the middle of a smooth cutoff at 330 eV in the searches and then at 540 eV. HSE06, DD-PBE0 and HISS are single points at those structures, at 510 eV. DD-PBE0 has 1/ε∞ = 0.259 of exact exchange, by the film's calculated ε∞, and HISS is a double range-separated hybrid. An even number of electrons was relaxed without spin, and then tested for a lower magnetic state in r²SCAN, but in the hybrids only at saddles with a narrow gap. \"HSE06, relaxed\" is no single point, but has each structure converged again in HSE06. At each charge DFT relaxed starting structures about the site, and for a full shell that stayed there a learned potential proposed more. The lowest form at the site was taken, which needn't be the lowest in the cell. Where hops were searched, it then settled, step by step, into any lower minimum that it reaches with its electrons kept, either over less than 0.2 eV or, if that minimum is no hop away, by a way no higher than its lowest hop. Values are for the settled form unless they say otherwise. Only forms with the H on metal were searched, and a hydroxyl beside trapped electrons may lie lower, as one did by 1.1 eV in r²SCAN in a cell of amorphous SnO₂. Further electrons count as the defect's if a metal within 4.2 Å of the H has a good share of them, so their trap may be a new bond beside it. Some starts at −1 moved metals, an O or the H by 1 to 3 Å to make room for one, and how fast such a form arises is unknown. The learned potential followed up only the first round of those starts, and only where that gave a new or lower form. A hop moves an O or H by over 1.5 Å to another site, or changes what an H is bonded to. It keeps any trapped electrons at every minimum and saddle on its way, and in r²SCAN has a barrier back of at least 0.15 eV. Its barrier is r²SCAN's highest saddle over the start, with no zero-point energy or correction for images. Where it has several, those within 0.1 eV of that one were tested too, and some lower ones, as where its prefactor is large. Its rate adds the waiting time over any of them that lengthens the wait by a quarter or more in some method. An untested one may still be the slowest. A rate is along that one way, and counts no time in any minimum but the start. A hop's end may fall further. A single hop may be undone, so these aren't the activation energies of diffusion. Climbing-image nudged elastic bands (NEBs) ran towards the likeliest neighbouring minima. A saddle was sought at each hump, and any that converged was relaxed down both sides, until saddles, or NEBs with no hump, joined the two ends, or a few rounds had run. The lowest hops found are given, with each sort of end in turn. Rates are from harmonic transition-state theory with quantum modes and no thermal expansion, times Skodje and Truhlar's tunnelling factor for a parabolic barrier. A prefactor is one saddle's rate divided by exp(−barrier/kT), so it includes the zero-point energy, which the barrier leaves out. Every method's rate has r²SCAN's prefactor, in which any other mode within 15 cm⁻¹ of zero counts as 15. The modes are the whole cell's, at the lower cutoff. Structures and charges are r²SCAN's. A metal counts as bonded to O and to H within 2.65 and 2.45 Å for In, 2.35 and 2.2 Å for Ga, 2.6 and 2.35 Å for Sn and 2.5 and 2.25 Å for Zn. A bond to O is broken or made if it passes that by 0.15 Å on both sides. Coordinates are in Å from the O, the vacant site, the H or the middle of two H.", "film's_making": "The film is modelled by 6 cubic and periodic cells of 145 atoms, with no surface and no hydrogen of their own. They're fully oxidised (In at +3, Ga at +3, Sn at +4, Zn at +2), so no cation dopes them, and they have no carriers. A learned potential cooled each from a melt, at 30 K/ps from 1,900 to 700 K, at no pressure. Its cations began mixed at random, and cells so small can't show whether they would separate. 1 more of this film's cells was dropped for beginning to crystallise. r²SCAN relaxed the cells to zero pressure, though a cube keeps a shear stress, mostly of 1 to 2 GPa, and aged them: it put a vacancy (neutral, and +2) or a proton at each O, or a hydride beside each metal atom, relaxed, undid that and relaxed again, and kept forms that were over 0.04 eV lower with no O–O or metal–metal bond. A wider search can still find lower ones. A sputtered or ALD film isn't made so, and its structure may differ.", "known_errors": "A random sample of defects was repeated, across some tens of amorphous oxides of In or Sn with various other cations. At the same structures, 55 r²SCAN barriers differed in VASP by 0.04 eV (root mean square; 5% of their mean). Against the RPA at the same structures, 227 barriers differed by 14% of their mean in r²SCAN, 8% in HSE06, 7% in DD-PBE0 and 18% in HISS (root mean squares). On average r²SCAN's were 7% lower, and HISS's 7% higher. The following tests are of the same methods in amorphous In–Ga–Zn oxides, and not in this film. At 34 sites r²SCAN's search was repeated with twice the effort and another seed. Of their 50 lowest barriers, 37 stayed within 0.05 eV. The rest moved by a median of 24%, and three several-fold, mostly as the defect began in another form. At the full cutoff and with opposite finite differences, 12 hops' r²SCAN prefactors moved by 0.08 of a decade (root mean square; 20%), but the harmonic approximation itself wasn't tested. Converged again in cells eight times as large, in r²SCAN at the lower cutoff, 61 barriers moved by 0.10 eV (root mean square; 12% of their mean), and most where the defect rearranges the film widely. Nine more had saddles whose filled level lay over r²SCAN's conduction edge or within 0.3 eV of it, and at least four of those ionised. Even with their electrons kept at the defect, the nine fell by 25% on average (17% in HSE06 at those structures), and two by over 75%.", "lab_check": "Nothing that this method gives for defects in this film has been checked against measurements. Against six measured amorphous oxides with Sn or Mg, HSE06's gaps were on average 31% too narrow, and HISS's and DD-PBE0's 12 and 15% off (root mean squares). What follows is of the same method in oxides of In, Ga and Zn alone. We found no measured barrier or rate that is known to be this defect's, so these values are unchecked. Models of films' anneals and transistors' drift that were built on like calculations have missed their tests against measurements.", "cell": {"atoms": "In20 Ga10 Sn10 Zn20 O85", "side_Å": 12.21, "film's_density_g/cm³": 6.36}, "site": "cell 6, site 74 (In2SnZn), an O that was chosen at random, apart from its cell's others", "charges": [{"charge": "+1", "start": {"vacant_O_site_in_the_perfect_film": {"its_metals_(and_how_many_O_each_has)": "Sn at 2.02 Å (6 O), In at 2.12 Å (5 O), Zn at 2.20 Å (5 O), In at 2.33 Å (5 O)", "Bader_charge_e": -1.29, "electron's_potential_energy_over_the_mean_at_O_eV": 0.37}, "hydrogen_is": "H on metal", "hydrogen": [{"nearest_O_Å": 2.624, "its_metals": "Sn at 1.77 Å (5 O), In at 2.42 Å (5 O)", "Bader_charge_e": -0.42}]}, "search": "36 relaxations at neighbouring places, 18 NEBs and 29 saddles", "ionising": "It can give electrons to the conduction band, as it becomes a hydroxyl. In r²SCAN the lowest such way found has its top 0.94 eV over the start. That is only an upper bound, and has no rate, since the band lies well over its true edge at this k-point.", "hops": [{"hop": "H moves among the metals", "saddles_on_the_way": 1, "H_moves_Å": [2.03], "film's_change": {"furthest_move": "O by 1.62 Å", "move_over_0.5_Å": "4 O", "bonds_broken": "1 In–O, 1 Ga–O, 1 Sn–O and 2 Zn–O", "bonds_made": "2 In–O, 1 Ga–O, 1 Sn–O and 1 Zn–O"}, "saddle": {"its_unstable_mode_moves_most": "O", "hydrogen": [{"nearest_O_Å": 2.398, "its_metals": "Sn at 1.69 Å (4 O)", "Bader_charge_e": -0.26}], "moving_O's_metals": "In at 2.02 Å (4 O), In at 2.17 Å (6 O)", "atoms_within_3.5_Å_of_the_moving_O_xyz": "O 0.00 0.00 0.00; In 2.00 -0.27 0.07; In -2.00 -0.41 0.74; H -1.20 -0.75 -2.19; In 0.33 1.98 1.80; O -0.92 -1.14 2.45; Sn -0.58 -2.25 -1.69; O -1.85 1.55 1.59; O -2.66 0.68 -0.95; O 2.23 1.37 1.29; Ga -1.83 2.30 -0.45; O -2.03 -2.45 -0.08; O 2.60 -1.89 1.21; O 0.35 -3.46 -0.27", "imaginary_wavenumber_cm⁻¹": 191}, "end": {"hydrogen_is": "H on metal", "hydrogen": [{"nearest_O_Å": 2.333, "its_metals": "Sn at 1.73 Å (5 O), In at 2.21 Å (4 O)", "Bader_charge_e": -0.34}]}, "end_over_the_start_eV": {"r²SCAN": 0.51, "HSE06": 0.63, "DD-PBE0": 0.64, "HISS": 0.82}, "barrier_eV": {"r²SCAN": 0.86, "HSE06": 0.9, "DD-PBE0": 0.91, "HISS": 0.99, "HSE06, relaxed": 0.9}, "barrier's_range_across_methods": {"eV": 0.13, "percent_of_their_mean": 15}, "zero-point_change_eV": -0.03, "rates": {"100 °C": {"prefactor_THz": 41.0, "log10_of_the_rate_per_second": {"r²SCAN": 2.0, "HSE06": 1.4, "DD-PBE0": 1.3, "HISS": 0.2, "HSE06, relaxed": 1.5}, "range_in_decades": 1.8, "H's_rate_over_D's": 0.9}, "250 °C": {"prefactor_THz": 41.0, "log10_of_the_rate_per_second": {"r²SCAN": 5.3, "HSE06": 4.9, "DD-PBE0": 4.9, "HISS": 4.0, "HSE06, relaxed": 5.0}, "range_in_decades": 1.3, "H's_rate_over_D's": 0.9}, "400 °C": {"prefactor_THz": 41.0, "log10_of_the_rate_per_second": {"r²SCAN": 7.2, "HSE06": 6.8, "DD-PBE0": 6.8, "HISS": 6.2, "HSE06, relaxed": 6.9}, "range_in_decades": 1.0, "H's_rate_over_D's": 1.0}}, "notes": ["At the end, relaxing in HSE06 led to another structure, with a move of 0.6 Å, so that has no value."]}, {"hop": "from H on metal to a hydroxyl", "saddles_on_the_way": 1, "H_moves_Å": [1.9], "film's_change": {"furthest_move": "In by 0.80 Å", "move_over_0.5_Å": "1 In", "bonds_broken": "1 In–O", "bonds_made": "1 In–O"}, "saddle": {"its_unstable_mode_moves_most": "H", "hydrogen": [{"nearest_O_Å": 1.47, "its_metals": "Sn at 2.13 Å (5 O), In at 2.17 Å (5 O)", "Bader_charge_e": -0.07}], "atoms_within_3.5_Å_of_the_moving_H_xyz": "H 0.00 0.00 0.00; O -0.78 0.89 0.87; Sn 1.08 -1.79 0.40; In 0.40 0.21 -2.12; Zn -2.38 0.18 -0.22; O 1.67 -0.31 1.71; In -0.37 -0.12 2.77; O -0.46 -2.12 1.93; O -1.74 0.08 -2.33; O 2.27 1.16 -1.42; Ga -0.13 2.66 1.55; O -2.40 -1.93 -0.45; O -0.07 2.32 -2.28; O 1.10 3.19 0.17; O 2.60 -1.97 -1.03; O 0.23 -2.19 -2.69", "imaginary_wavenumber_cm⁻¹": 1299}, "end": {"hydrogen_is": "a hydroxyl", "hydrogen": [{"nearest_O_Å": 0.978, "next_O_Å": 2.05, "between_those_O_Å": 2.74, "nearest_O's_metals": "Ga at 2.06 Å (5 O), Zn at 2.22 Å (5 O), In at 2.29 Å (6 O)", "Bader_charge_e": 0.57}], "trapped_electrons": {"of_the_highest_filled_level": "In with 4 O has 16% (and gains 0.48 e), Sn with 5 O has 15% (and gains 0.60 e)", "closest_of_those_metals": "In–Sn at 3.10 Å, against 3.82 in the perfect film"}}, "end_over_the_start_eV": {"r²SCAN": -0.11, "HSE06": -0.1, "DD-PBE0": -0.07, "HISS": 0.18, "HSE06, relaxed": -0.1}, "barrier_eV": {"r²SCAN": 0.95, "HSE06": 1.0, "DD-PBE0": 1.02, "HISS": 1.23, "HSE06, relaxed": 1.01}, "barrier's_range_across_methods": {"eV": 0.28, "percent_of_their_mean": 27}, "zero-point_change_eV": -0.09, "rates": {"100 °C": {"prefactor_THz": 540.0, "log10_of_the_rate_per_second": {"r²SCAN": 1.9, "HSE06": 1.2, "DD-PBE0": 0.9, "HISS": -1.9, "HSE06, relaxed": 1.1}, "range_in_decades": 3.8, "H's_rate_over_D's": 4.2}, "250 °C": {"prefactor_THz": 160.0, "log10_of_the_rate_per_second": {"r²SCAN": 5.0, "HSE06": 4.6, "DD-PBE0": 4.3, "HISS": 2.3, "HSE06, relaxed": 4.5}, "range_in_decades": 2.7, "H's_rate_over_D's": 2.3}, "400 °C": {"prefactor_THz": 99.0, "log10_of_the_rate_per_second": {"r²SCAN": 6.9, "HSE06": 6.5, "DD-PBE0": 6.3, "HISS": 4.8, "HSE06, relaxed": 6.5}, "range_in_decades": 2.1, "H's_rate_over_D's": 1.8}}}, {"hop": "from H on metal to a hydroxyl", "saddles_on_the_way": 1, "H_moves_Å": [2.51], "film's_change": {"furthest_move": "In by 0.87 Å", "move_over_0.5_Å": "1 In", "bonds_broken": "1 In–O", "bonds_made": "2 In–O"}, "saddle": {"its_unstable_mode_moves_most": "H", "hydrogen": [{"nearest_O_Å": 1.456, "its_metals": "Sn at 1.96 Å (5 O), In at 2.22 Å (5 O)", "Bader_charge_e": 0.0}], "atoms_within_3.5_Å_of_the_moving_H_xyz": "H 0.00 0.00 0.00; O 0.67 -0.14 1.29; Sn 0.15 -1.93 0.25; In -0.52 0.23 -2.15; O -1.92 1.04 0.90; O 1.37 1.22 -1.56; O 1.68 -2.05 -1.16; In -1.37 -0.07 2.62; O -1.37 -2.09 1.78; O 0.15 3.17 0.08; In 2.66 0.07 1.87; Ga -1.13 2.69 1.47; Zn -3.27 0.22 -0.29; Ga 0.60 2.89 -1.65; O -1.01 2.34 -2.39", "imaginary_wavenumber_cm⁻¹": 1479}, "end": {"hydrogen_is": "a hydroxyl", "hydrogen": [{"nearest_O_Å": 0.98, "next_O_Å": 2.04, "between_those_O_Å": 2.94, "nearest_O's_metals": "In at 2.12 Å (5 O), Sn at 2.25 Å (5 O)", "Bader_charge_e": 0.6}], "trapped_electrons": {"of_the_highest_filled_level": "Sn with 5 O has 18% (and gains 0.66 e), In with 4 O has 15% (and gains 0.43 e)", "closest_of_those_metals": "Sn–In at 3.02 Å, against 3.82 in the perfect film"}}, "end_over_the_start_eV": {"r²SCAN": -0.37, "HSE06": -0.37, "DD-PBE0": -0.34, "HISS": -0.1, "HSE06, relaxed": -0.37}, "barrier_eV": {"r²SCAN": 1.49, "HSE06": 1.55, "DD-PBE0": 1.58, "HISS": 1.83, "HSE06, relaxed": 1.55}, "barrier's_range_across_methods": {"eV": 0.34, "percent_of_their_mean": 21}, "zero-point_change_eV": -0.09, "rates": {"100 °C": {"prefactor_THz": 2700.0, "log10_of_the_rate_per_second": {"r²SCAN": -4.7, "HSE06": -5.5, "DD-PBE0": -5.9, "HISS": -9.3, "HSE06, relaxed": -5.6}, "range_in_decades": 4.6, "H's_rate_over_D's": 7.8}, "250 °C": {"prefactor_THz": 410.0, "log10_of_the_rate_per_second": {"r²SCAN": 0.2, "HSE06": -0.3, "DD-PBE0": -0.6, "HISS": -3.0, "HSE06, relaxed": -0.4}, "range_in_decades": 3.3, "H's_rate_over_D's": 2.5}, "400 °C": {"prefactor_THz": 240.0, "log10_of_the_rate_per_second": {"r²SCAN": 3.2, "HSE06": 2.8, "DD-PBE0": 2.6, "HISS": 0.7, "HSE06, relaxed": 2.7}, "range_in_decades": 2.5, "H's_rate_over_D's": 1.9}}}]}], "note_on_the_runs": "A run of rough relaxations has up to four, with the time of all and the steps of the longest.", "run_times": ["rough r²SCAN relaxations of a search, in our DFT code, 9 runs (145 atoms): 405 to 1,097 s each on 4 vCPUs (AMD EPYC, Intel Xeon).", "rough r²SCAN bands, with their saddles and descents, in our DFT code, 18 runs (145 atoms): 694 to 7,759 s each on 4 vCPUs (AMD EPYC, Intel Xeon).", "r²SCAN saddle search and single point, in our DFT code, 4 runs (145 atoms): 160 to 367 s each on 8 vCPUs (AMD EPYC, Intel Xeon).", "single points in HSE06, DD-PBE0, HISS, with the search for lower states, in our DFT code, 6 runs (145 atoms): 40 to 67 s each on one H100.", "HSE06 saddle search and single point, in our DFT code, 3 runs (145 atoms): 31 to 46 s each on one H100.", "r²SCAN relaxation and single point, in our DFT code, 3 runs (145 atoms): 136 to 296 s each on 8 vCPUs (AMD EPYC, Intel Xeon).", "HSE06 relaxation and single point, in our DFT code, 3 runs (145 atoms): 22 to 27 s each on one H100.", "the whole cell's rough r²SCAN force constants, by finite differences, in our DFT code, 4 runs (145 atoms): 127 to 162 s each on one H100."]}